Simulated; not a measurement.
{"formula": "TlLa2SbO7", "space_group": "Imma", "property": "band gap", "method": {"name": "HSE06, without phonons or spin–orbit coupling, but for the values that name the coupling", "program": "dft", "known_error": "In our tests on 31 oxides and halides of Zn, Cd, Ga, In, Ge, Sn or Sb, HSE06's gap was nearly always narrower than the measured one, by 0.55 eV on average."}, "notes": ["The change that spin–orbit coupling makes to the gap is from HSE06 made self-consistent with it."], "values": {"band_gap_eV": 2.78, "gap_type": "direct", "valence_top_at": "Γ", "conduction_bottom_at": "Γ", "least_direct_gap_eV": 2.78, "band_gap_with_spin_orbit_eV": 2.77, "least_direct_gap_with_spin_orbit_eV": 2.77}, "structure": {"cell": {"a": 7.552, "b": 7.792, "c": 10.916}, "sites": [["Tl", "4c", 0.25, 0.25, 0.25], ["La", "4a", 0, 0, 0], ["La", "4d", 0.25, 0.25, 0.75], ["Sb", "4b", 0, 0, 0.5], ["O", "4e", 0, 0.25, 0.1463], ["O", "4e", 0, 0.25, 0.5554], ["O", "4e", 0, 0.25, 0.8735], ["O", "16j", 0.1938, 0.0214, 0.3779]], "relaxed_in": "r²SCAN", "starting_structure": "a guess, made by putting other elements into another crystal's structure, and relaxing or resizing it with learned potentials"}, "ground_state": {"method": "r²SCAN", "program": "dft", "energy_above_hull_meV_per_atom": 0, "band_gap_eV": 1.93, "band_gap_with_spin_orbit_eV": 1.92, "magnetic_order": "none"}, "run_times": {"this_property": ["HSE06 single point with band energies (22 atoms, 3×3×3 k-mesh, bands at 3 k-points): 27 s on 16 vCPUs (Intel Xeon).", "HSE06 single point (22 atoms, 16 k-points): 19 s on 16 vCPUs (Intel Xeon).", "HSE06+SOC single point (22 atoms, 16 k-points): 45 s on 16 vCPUs (AMD EPYC).", "Together these used 24 vCPU-minutes."]}}